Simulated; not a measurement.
{"formula": "SrLa2TeO7", "space_group": "P2_1/c", "property": "effective masses", "method": {"name": "r²SCAN without spin–orbit coupling or phonons, as the bare bands' conductivity masses, averaged over each edge's carriers at 300 K", "program": "The DFT code and BoltzTraP2 26.3.1", "known_error": "We have no test on bands as narrow as its holes', whose masses depend strongly on the functional, and whose real carriers often hop as small polarons, while in our tests the electrons' masses of 12 semiconductors were 8% off HSE06's."}, "notes": ["A carrier's mass is the harmonic mean over directions.", "The distance to the next band is the least at one k-point, among the states within 0.1 eV of the edge.", "Coordinates of k are in the reciprocal axes of the conventional cell.", "The remaining notes are on the crystal's structure and ground state.", "The gap in r²SCAN is typically 20 to 30% too narrow, by our tests."], "structure": {"cell": {"a": 8.896, "b": 5.767, "c": 12.8, "beta": 105.25}, "sites": [["Sr", "4e", 0.0079, 0.0266, 0.3626], ["La", "4e", 0.298, 0.5191, 0.4203], ["La", "4e", 0.4319, 0.0084, 0.6303], ["Te", "4e", 0.2131, 0.0395, 0.1655], ["O", "4e", 0.002, 0.5387, 0.337], ["O", "4e", 0.1819, 0.2529, 0.5397], ["O", "4e", 0.1969, 0.7338, 0.5753], ["O", "4e", 0.2403, 0.1735, 0.7475], ["O", "4e", 0.2587, 0.6327, 0.8003], ["O", "4e", 0.435, 0.0455, 0.1778], ["O", "4e", 0.4929, 0.24, 0.4907]], "relaxed_in": "r²SCAN", "starting_structure": "a guess, made by putting other elements into another crystal's structure, and relaxing or resizing it with learned potentials"}, "values": {"electron_mass_mₑ": 0.71, "electron_masses_by_direction_mₑ": {"at 3° from the normal to the bc plane": 0.92, "across that direction": 0.64}, "electron_density_of_states_mass_mₑ": 0.68, "effective_density_of_conduction_states_at_300_K_per_cm3": 1.4e+19, "conduction_bottom_at": "Γ", "distance_to_the_next_conduction_band_eV": 0.31, "hole_mass_mₑ": 5.6, "hole_masses_by_direction_mₑ": {"at 13° from a": 4.8, "along b": 5.8, "at 13° from the normal to the ab plane": 6.6}, "hole_density_of_states_mass_mₑ": 6.9, "effective_density_of_valence_states_at_300_K_per_cm3": 4.6e+20, "valence_top_at": "near k = (0.5, 0.14, 0)", "distance_to_the_next_valence_band_eV": 0.0}, "ground_state": {"method": "r²SCAN", "program": "dft", "energy_above_hull_meV_per_atom": 0, "magnetic_order": "none"}, "run_times": {"this_property": ["r²SCAN single point with band energies, 6 runs (44 atoms, 18 k-points): from 10 s (bands at 1 k-point) to 2.7 min (bands at 253 k-points) on 16 vCPUs (AMD EPYC), summing to 11 min.", "BoltzTraP2, band interpolation and Boltzmann transport (44 atoms, 15 bands, 499 irreducible k-points): 5 s on 4 vCPUs (Intel Xeon).", "Together these used 2.9 vCPU-hours."]}}